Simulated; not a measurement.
{"series": "Adsorption of the disubstituted silanes, SiH2X2, on Ge(100)-(2×1), with one Cl on each dimer atom", "what_changes": "the group X", "about": "These values are gathered from the members' own records, and the series may have further members that aren't given here. A pair of members is compared in the methods that have both. The methods disagree on it if two put it in opposite orders, each by more than any stated margin, and it's otherwise too close to tell if one is within that margin. Signs are counted likewise. A percentage is null where the mean size is within the margin. Agreement between methods doesn't show that they're right.", "quantities": [{"quantity": "adsorption energy, in eV", "methods_and_checks": ["Plane-wave PAW DFT, with one adsorbate in a periodic slab's cell. A learned potential proposed the poses, r²SCAN+rVV10 relaxed the best, and the other functionals took its lowest structure, which they relaxed again on metals and left as it was elsewhere, so another form may be lower in them. Each value is for the lowest structure found in which the adsorbate stays whole, counted from the clean slab and the free adsorbate, and is negative for binding. A member that reacted in every start, or in effect in its lowest structure, is missing. Reactions weren't searched for and no barrier was calculated, so a member with no remark on a lower product may be only metastable too. Members can also differ in their cell, as each one's coverage shows, and unlike surfaces in their slab's thickness and in how fully they're ended."], "members": [{"member": "SiH2Cl2", "note": "0.8 per nm²; no bond to the surface; its class is unchecked against measurements", "r²SCAN+rVV10": -0.25, "rev-vdW-DF2": -0.22, "RPBE-D3": -0.22, "HSE06-D3": -0.32, "ωB97M-V": -0.3}, {"member": "SiH2I2", "note": "0.8 per nm²; no bond to the surface; the search also met a lower product of a reaction, at -0.74 eV in r²SCAN+rVV10; its class is unchecked against measurements", "r²SCAN+rVV10": -0.32, "rev-vdW-DF2": -0.29, "RPBE-D3": -0.3, "HSE06-D3": -0.45, "ωB97M-V": -0.38}, {"member": "SiH2(NEt2)2", "note": "0.4 per nm²; no bond to the surface; its class is unchecked against measurements", "r²SCAN+rVV10": -0.51, "rev-vdW-DF2": -0.47, "RPBE-D3": -0.47, "HSE06-D3": -0.53, "ωB97M-V": -0.54}, {"member": "SiH2(NHtBu)2", "note": "0.4 per nm²; no bond to the surface; its class is unchecked against measurements", "r²SCAN+rVV10": -0.49, "rev-vdW-DF2": -0.45, "RPBE-D3": -0.47, "HSE06-D3": -0.54, "ωB97M-V": -0.54}], "agreement": {"margin": 0.05, "all methods": {"on_each_member's_sign": {"agree": 4, "disagree": 0}, "on_each_pair's_order": {"agree": 5, "disagree": 0, "too_close_to_tell": 1}}, "rev-vdW-DF2 against r²SCAN+rVV10": {"on_each_member's_sign": {"agree": 4, "disagree": 0}, "on_each_pair's_order": {"agree": 5, "disagree": 0, "too_close_to_tell": 1}, "mean_difference": 0.035, "mean_absolute_difference_as_percent_of_the_mean_size": 8.9, "mean_absolute_difference_in_changes_between_members_as_percent_of_their_mean_size": 4.2}, "RPBE-D3 against r²SCAN+rVV10": {"on_each_member's_sign": {"agree": 4, "disagree": 0}, "on_each_pair's_order": {"agree": 5, "disagree": 0, "too_close_to_tell": 1}, "mean_difference": 0.0275, "mean_absolute_difference_as_percent_of_the_mean_size": 7.0, "mean_absolute_difference_in_changes_between_members_as_percent_of_their_mean_size": 7.4}, "HSE06-D3 against r²SCAN+rVV10": {"on_each_member's_sign": {"agree": 4, "disagree": 0}, "on_each_pair's_order": {"agree": 5, "disagree": 0, "too_close_to_tell": 1}, "mean_difference": -0.0675, "mean_absolute_difference_as_percent_of_the_mean_size": 17.2, "mean_absolute_difference_in_changes_between_members_as_percent_of_their_mean_size": 36.8}, "ωB97M-V against r²SCAN+rVV10": {"on_each_member's_sign": {"agree": 4, "disagree": 0}, "on_each_pair's_order": {"agree": 5, "disagree": 0, "too_close_to_tell": 1}, "mean_difference": -0.0475, "mean_absolute_difference_as_percent_of_the_mean_size": 12.1, "mean_absolute_difference_in_changes_between_members_as_percent_of_their_mean_size": 9.5}}}]}